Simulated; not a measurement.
{"material": "Cmcm ZrSi₂(010) on P2₁/c SrNb₂O₆(010)", "family": "metals on semiconductors and insulators", "design": {"substrate": "SrNb2O6", "film": "ZrSi2", "fit": 1}, "method": "One abrupt interface between two stoichiometric slabs in vacuum, at 0 K, with the film strained to the substrate. Indices are on the axes of each space group's standard setting. Each crystal was relaxed beforehand in r²SCAN+rVV10 in VASP. The learned potential PET-MAD ranked its faces and endings, and with D3 chose the arrangement, and but for magnetic metals and some other magnets set the film's thinning and inner displacements and each slab's far face, which DFT holds as they are. r²SCAN+rVV10 in our DFT code (PAW, 480 eV, dipole correction) relaxed up to 6 Å on each side of the interface, and the same atoms of each slab alone, for up to three pairs of endings. The values are those of the pair with the highest work of separation less the cost of its two cuts, which is the potential's less what the bare slabs gain in DFT. Band edges are those of the unstrained bulk crystals in HSE06, plus any spin–orbit shift from r²SCAN in VASP, lined up by the atoms' potentials in each slab's middle, and followed to the interface along any field there.", "check_against_measurements": {"summary": "The barriers were compared with published measurements on 249 pairs, whatever face was measured and with a pair's two barriers related by its measured gap, and were 0.45 eV off for electrons and 0.53 for holes (root mean square), with the largest misses on wide gaps. Their differences between two substrates under one metal beat predicting none, though for electrons only narrowly without the gaps of over 5 eV, but those between two metals on one substrate didn't: they were 0.44 eV off against 0.38, though 70% of those measured at 0.2 eV or more had the right sign. The works were compared with those of 62 pairs, mostly from liquid drops on ceramics or glass and then raised by 28% (the median by which the solid metals' calculated surface energies exceed their liquids' measured surface tensions), and were 0.76 J/m² too high on average, most of all on nitrides, SiC and diamond, and their differences were worse than predicting none (1.04 against 0.54 J/m²). The dipole is unchecked. Where two metals' barriers were calculated to differ by 0.65 eV or more, the measured difference was typically a third of that, so a ranking of metals is the calculation's, and may not hold in real contacts. The 25 electron barriers that were calculated at 0.6 eV or less, with 1.5 eV or more for holes, were 0.5 eV too low on average. About a fifth of the library was added after this comparison: most of its magnets, ordered alloys and semimetals, every crystal of over 24 atoms, and those with Pr, Nd or a noble gas. Eleven electron barriers with those metals, seven of them Cr's, were then 0.77 eV off, or 0.43 without Cr on BN, which was 2.2 eV too low. Three more were stopped unfinished.", "properties": {"electron barrier": {"bar": "missed, with an error in a change of substrate of 0.63 eV, against a bar of 0.40 and 1.31 for predicting no change", "least_change_taken_as_resolved": "0.65 eV"}, "hole barrier": {"bar": "missed, with an error in a change of substrate of 0.80 eV, against a bar of 0.40 and 1.71 for predicting no change", "least_change_taken_as_resolved": "0.8 eV"}}, "failed": {"a barrier's change between two metals on one substrate": "an error of 0.44 eV, against a bar of 0.40 and 0.38 for predicting no change", "work of separation": "an error in a change of 1.04 J/m², against a bar of 0.45 and 0.54 for predicting no change"}}, "known_limit": "Against measurements of liquid metals on crystals with a gap, this method's works of separation did worse than predicting no change. They are those of ideal, clean faces, and can be many times the measured ones, above all on diamond, SiC and nitrides.", "warnings": ["Only those faces of SrNb₂O₆ that have small cells were tried, so it may have one of lower energy.", "Nothing tests how far the two crystals would react in time, or whether this interface could be grown. Other faces, endings or oxygen contents can give very different values."], "caution": "Some of these results are doubtful; see the notes after them.", "substrate": {"formula": "SrNb2O6", "space_group": "P2_1/c", "lattice_lengths_A": [7.688, 5.586, 11.003], "face": "(010)", "cells_in_the_ending": 1, "outer_planes_before_relaxing": "O₂, O₃ at 0.4 Å, SrNb₂O at 1.0 Å, SrNb₂O at 1.4 Å", "on_the_relaxed_bare_face": "each element's outermost atom lies at a depth of 0.0 Å for O, 1.0 Å for Nb and 1.2 Å for Sr", "hse06_gap_eV": 4.51, "r2scan_rvv10_gap_without_spin_orbit_coupling_eV": 3.51, "spin_orbit_coupling_included": true, "bare_ionisation_energy_eV": 7.73, "bare_electron_affinity_eV": 3.22}, "film": {"formula": "ZrSi2", "space_group": "Cmcm", "lattice_lengths_A": [3.682, 14.811, 3.664], "face": "(010)", "cells_in_the_ending": 1, "outer_planes_before_relaxing": "Zr, Si at 0.8 Å, Si at 2.3 Å", "on_the_relaxed_bare_face": "each element's outermost atom lies at a depth of 0.0 Å for Zr and 0.2 Å for Si", "note": "The lattice lengths are the unstrained crystal's, and the bare levels the strained film's.", "bare_work_function_eV": 3.49}, "fit": "6 cells of ZrSi₂(010) on 1 of SrNb₂O₆(010), with [100] along [100], in 84.6 Å² and 198 atoms; the film is strained by +4.4% and +0.1% in the plane and −1.7% along its normal", "values": {"electron_barrier_eV": 0.27, "hole_barrier_eV": 4.24, "work_of_separation_J_per_m2": 1.69, "shortest_distance_across_A": 2.04, "interface_dipole_eV": 0.01}, "standard_errors": {"work_of_separation_J_per_m2": 0.2, "electron_barrier_eV": 0.24, "hole_barrier_eV": 0.24, "interface_dipole_eV": 0.29, "shortest_distance_across_A": 0.17}, "definitions": {"electron_barrier_eV": "The substrate's conduction edge less the Fermi level.", "hole_barrier_eV": "The Fermi level less the substrate's valence edge.", "work_of_separation_J_per_m2": "The energy to part the interface into two relaxed slabs, with the film still strained.", "shortest_distance_across_A": "The shortest distance between an atom of the substrate and one of the film.", "interface_dipole_eV": "How far joining raises the film's levels against the substrate's, from where a common vacuum level puts them.", "standard_errors": "Rough allowances for tied endings, a field in a slab, charge in r²SCAN's bands or a semimetal's gap on the k-mesh. They aren't statistical, and leave out the method's own error."}, "search": ["the learned potential PET-MAD, with D3's dispersion, relaxed 30 placings of 3 pairs of endings, and has a work of separation of 1.62 J/m² for this one", "SrNb₂O₆ ends, before relaxing and in one cell of its face, in O₂, O₃ at 0.4 Å, SrNb₂O at 1.0 Å, SrNb₂O at 1.4 Å", "ZrSi₂ ends, before relaxing and in one cell of its face, in Zr, Si at 0.8 Å, Si at 2.3 Å"], "other_endings": ["in the same DFT with ZrSi₂ ending in Si₂, Zr at 2.1 Å, Si at 2.9 Å, which ranks 0.13 J/m² behind: electron barrier 0.58 eV, hole barrier 3.93 eV, dipole +1.32 eV and work of separation 1.43 J/m², with a bare work function of 5.12 eV for ZrSi₂ and Si–O nearest across (its joined cell's furthest atom, of Si, moved 0.64 Å)", "in the same DFT with ZrSi₂ ending in Si, Zr at 0.8 Å, Si₂ at 2.9 Å, which ranks 0.27 J/m² behind: electron barrier 0.55 eV, hole barrier 3.96 eV, dipole +0.44 eV and work of separation 1.29 J/m², with a bare work function of 4.20 eV for ZrSi₂ and Si–O nearest across (its joined cell's furthest atom, of O, moved 1.07 Å)", "another pair of endings ties with the first, in this ranking or in the potential's alone, so its values could have come first"], "bonding": "shortest distance across 2.04 Å (Zr–O, the film's atom first); contacts within 1.17 times their covalent radii and 0.7 Å of both atoms' shortest: Zr–O 4.7 per nm² at 2.04–2.10 Å, Si–Sr 1.2 per nm² at 3.18 Å, Zr–Nb 2.4 per nm² at 3.74–3.75 Å, Zr–Sr 1.2 per nm² at 3.88 Å", "structure": {"cell_A": [[7.688, 0.0, 0.0], [0.068, 11.002, 0.0], [0.0, 0.0, 48.0]], "symbols": "O O O O O Sr Nb O Nb Nb O Nb Sr O O O O O O O O O O Sr Nb O Nb Nb O Nb Sr O O O O O O O O O O Sr Nb O Nb Nb O Nb Sr O O O O O O O O O O Sr Nb O Nb Nb O Nb Sr O O O O O O O O O O Sr Nb O Nb Nb O Nb Sr O O O O O O O O O O Sr Nb O Nb Nb O Nb Sr O O O O O O O O O O Sr Nb O Nb Nb O Nb Sr O O O O O Si Si Zr Si Si Zr Si Si Zr Si Si Zr Si Si Zr Si Si Zr Si Si Zr Si Si Zr Si Si Zr Si Si Zr Si Si Zr Si Si Zr Si Si Zr Si Si Zr Si Si Zr Si Si Zr Si Si Zr Si Si Zr Si Si Zr Si Si Zr Si Si Zr Si Si Zr Si Si Zr Si Si Zr", "substrate_atoms": 126, "positions_from_the_learned_potential_A": [[3.73, 0.2, 7.39], [0.1, 0.2, 7.38], [5.83, 9.2, 7.73], [3.61, 3.3, 7.82], [0.25, 3.3, 7.83], [5.8, 6.05, 8.61], [4.01, 9.54, 8.38], [5.77, 1.58, 8.71], [7.74, 9.54, 8.39], [0.03, 1.71, 8.6], [1.99, 9.26, 8.27], [3.83, 1.71, 8.6], [1.95, 4.87, 8.85], [7.53, 7.68, 9.17], [4.09, 7.69, 9.18], [1.93, 1.41, 9.19], [7.54, 10.48, 9.91], [4.18, 10.47, 9.91], [4.13, 5.15, 10.07], [7.46, 5.14, 10.08], [1.95, 6.83, 10.57], [4.1, 2.29, 10.6], [7.47, 2.27, 10.61], [2.0, 10.73, 11.16], [3.75, 7.1, 11.1], [1.95, 3.94, 11.19], [7.73, 7.11, 11.12], [0.08, 3.9, 11.49], [5.8, 7.09, 11.28], [4.01, 3.91, 11.52], [5.78, 0.52, 11.49], [0.44, 8.68, 12.08], [3.5, 8.67, 12.1], [5.8, 4.04, 12.11], [0.26, 5.81, 12.53], [3.66, 5.8, 12.53], [3.59, 0.29, 12.9], [0.27, 0.29, 12.9], [5.84, 9.58, 13.33], [3.47, 3.17, 13.34], [0.4, 3.18, 13.37], [5.8, 5.93, 13.93], [4.08, 9.43, 13.93], [5.76, 1.62, 13.94], [0.15, 9.42, 13.97], [7.61, 1.59, 14.28], [1.99, 9.39, 14.31], [3.68, 1.57, 14.32], [1.95, 5.08, 14.32], [7.36, 7.82, 14.88], [4.29, 7.83, 14.91], [1.91, 1.42, 14.92], [7.49, 10.72, 15.35], [4.17, 10.72, 15.35], [4.14, 5.22, 15.69], [7.46, 5.21, 15.69], [1.95, 6.92, 16.12], [4.26, 2.33, 16.13], [7.33, 2.32, 16.16], [1.99, 10.58, 16.72], [3.71, 7.07, 16.72], [1.96, 3.88, 16.73], [7.64, 7.09, 16.76], [0.11, 3.91, 17.07], [5.8, 7.12, 17.1], [4.04, 3.93, 17.11], [5.77, 0.42, 17.11], [0.43, 8.68, 17.67], [3.5, 8.67, 17.7], [5.81, 4.08, 17.71], [0.3, 5.79, 18.14], [3.62, 5.79, 18.14], [3.59, 0.29, 18.48], [0.27, 0.29, 18.49], [5.84, 9.58, 18.91], [3.47, 3.17, 18.93], [0.4, 3.18, 18.95], [5.8, 5.93, 19.51], [4.08, 9.43, 19.52], [5.76, 1.62, 19.52], [0.15, 9.42, 19.56], [7.61, 1.59, 19.86], [1.99, 9.39, 19.89], [3.68, 1.57, 19.9], [1.95, 5.08, 19.91], [7.36, 7.82, 20.46], [4.29, 7.83, 20.49], [1.91, 1.42, 20.51], [7.49, 10.72, 20.93], [4.17, 10.72, 20.94], [4.12, 5.21, 21.33], [7.47, 5.2, 21.33], [1.95, 6.92, 21.75], [4.24, 2.35, 21.79], [7.34, 2.34, 21.81], [1.98, 10.55, 22.24], [3.74, 7.07, 22.27], [1.95, 3.93, 22.57], [7.64, 7.09, 22.31], [0.04, 3.92, 22.74], [5.8, 7.12, 22.68], [4.0, 3.93, 22.76], [5.76, 0.36, 22.66], [0.39, 8.71, 23.22], [3.56, 8.7, 23.24], [5.8, 4.15, 23.34], [0.26, 5.87, 23.78], [3.67, 5.87, 23.79], [3.59, 0.29, 23.96], [0.23, 0.3, 23.98], [5.84, 9.45, 24.6], [3.58, 3.34, 24.72], [0.28, 3.34, 24.74], [5.82, 6.02, 25.1], [3.98, 9.31, 25.08], [5.74, 1.61, 25.07], [0.14, 9.3, 25.1], [7.6, 1.55, 25.33], [2.0, 9.35, 25.28], [3.67, 1.53, 25.34], [1.96, 5.19, 25.34], [7.56, 7.73, 26.13], [4.15, 7.74, 26.13], [1.88, 1.48, 25.82], [7.54, 10.73, 26.41], [4.12, 10.75, 26.4], [5.84, 0.05, 40.62], [3.92, 1.87, 40.59], [5.85, 1.88, 38.46], [3.92, 0.04, 37.78], [0.09, 1.88, 36.2], [5.84, 0.04, 35.45], [0.07, 0.04, 33.35], [5.85, 1.88, 33.33], [3.91, 1.9, 31.26], [5.85, 0.13, 30.46], [5.85, 1.92, 28.53], [0.06, 0.07, 28.4], [2.0, 0.05, 40.62], [0.08, 1.87, 40.59], [2.0, 1.88, 38.46], [0.07, 0.04, 37.78], [3.93, 1.88, 36.2], [2.0, 0.04, 35.45], [3.92, 0.04, 33.35], [2.01, 1.88, 33.33], [0.1, 1.9, 31.26], [2.0, 0.03, 30.54], [2.01, 1.88, 28.95], [3.93, 0.07, 28.42], [5.87, 3.71, 40.62], [3.95, 5.54, 40.59], [5.87, 5.54, 38.46], [3.94, 3.71, 37.78], [0.11, 5.54, 36.2], [5.86, 3.71, 35.45], [0.09, 3.71, 33.35], [5.88, 5.54, 33.33], [3.97, 5.55, 31.22], [5.87, 3.68, 30.35], [5.87, 5.55, 28.7], [0.11, 3.7, 28.38], [2.02, 3.71, 40.62], [0.1, 5.54, 40.59], [2.03, 5.54, 38.46], [0.09, 3.71, 37.78], [3.95, 5.54, 36.2], [2.02, 3.71, 35.45], [3.94, 3.71, 33.35], [2.03, 5.54, 33.33], [0.09, 5.54, 31.22], [2.02, 3.77, 30.42], [2.02, 5.56, 28.61], [3.93, 3.71, 28.39], [5.89, 7.38, 40.62], [3.97, 9.2, 40.59], [5.89, 9.21, 38.46], [3.96, 7.38, 37.78], [0.13, 9.21, 36.2], [5.88, 7.38, 35.45], [0.12, 7.38, 33.35], [5.9, 9.21, 33.33], [3.99, 9.19, 31.24], [5.88, 7.33, 30.41], [5.89, 9.22, 28.99], [0.09, 7.4, 28.2], [2.05, 7.38, 40.62], [0.12, 9.2, 40.59], [2.05, 9.21, 38.46], [0.12, 7.38, 37.78], [3.98, 9.21, 36.2], [2.04, 7.38, 35.45], [3.96, 7.38, 33.35], [2.05, 9.21, 33.33], [0.12, 9.2, 31.24], [2.04, 7.33, 30.37], [2.05, 9.21, 28.91], [3.98, 7.4, 28.21]], "relaxed_positions_A": [[3.73, 0.2, 7.39], [0.1, 0.2, 7.38], [5.83, 9.2, 7.73], [3.61, 3.3, 7.82], [0.25, 3.3, 7.83], [5.8, 6.05, 8.61], [4.01, 9.54, 8.38], [5.77, 1.58, 8.71], [7.74, 9.54, 8.39], [0.03, 1.71, 8.6], [1.99, 9.26, 8.27], [3.83, 1.71, 8.6], [1.95, 4.87, 8.85], [7.53, 7.68, 9.17], [4.09, 7.69, 9.18], [1.93, 1.41, 9.19], [7.54, 10.48, 9.91], [4.18, 10.47, 9.91], [4.13, 5.15, 10.07], [7.46, 5.14, 10.08], [1.95, 6.83, 10.57], [4.1, 2.29, 10.6], [7.47, 2.27, 10.61], [2.0, 10.73, 11.16], [3.75, 7.1, 11.1], [1.95, 3.94, 11.19], [7.73, 7.11, 11.12], [0.08, 3.9, 11.49], [5.8, 7.09, 11.28], [4.01, 3.91, 11.52], [5.78, 0.52, 11.49], [0.44, 8.68, 12.08], [3.5, 8.67, 12.1], [5.8, 4.04, 12.11], [0.26, 5.81, 12.53], [3.66, 5.8, 12.53], [3.59, 0.29, 12.9], [0.27, 0.29, 12.9], [5.84, 9.58, 13.33], [3.47, 3.17, 13.34], [0.4, 3.18, 13.37], [5.8, 5.93, 13.93], [4.08, 9.43, 13.93], [5.76, 1.62, 13.94], [0.15, 9.42, 13.97], [7.61, 1.59, 14.28], [1.99, 9.39, 14.31], [3.68, 1.57, 14.32], [1.95, 5.08, 14.32], [7.36, 7.82, 14.88], [4.29, 7.83, 14.91], [1.91, 1.42, 14.92], [7.49, 10.72, 15.35], [4.17, 10.72, 15.35], [4.14, 5.22, 15.69], [7.46, 5.21, 15.69], [1.95, 6.92, 16.12], [4.26, 2.33, 16.13], [7.33, 2.32, 16.16], [1.99, 10.58, 16.72], [3.71, 7.07, 16.72], [1.96, 3.88, 16.73], [7.64, 7.09, 16.76], [0.11, 3.91, 17.07], [5.8, 7.12, 17.1], [4.04, 3.93, 17.11], [5.77, 0.42, 17.11], [0.43, 8.68, 17.67], [3.5, 8.67, 17.7], [5.81, 4.08, 17.71], [0.3, 5.79, 18.14], [3.62, 5.79, 18.14], [3.59, 0.29, 18.48], [0.27, 0.29, 18.49], [5.84, 9.58, 18.91], [3.47, 3.17, 18.93], [0.4, 3.18, 18.95], [5.8, 5.93, 19.51], [4.08, 9.43, 19.52], [5.76, 1.62, 19.52], [0.15, 9.42, 19.56], [7.61, 1.59, 19.86], [1.99, 9.39, 19.89], [3.68, 1.57, 19.9], [1.95, 5.08, 19.91], [7.36, 7.82, 20.46], [4.29, 7.83, 20.49], [1.91, 1.42, 20.51], [7.49, 10.72, 20.93], [4.17, 10.72, 20.94], [4.12, 5.19, 21.29], [7.47, 5.19, 21.3], [1.95, 6.9, 21.71], [4.24, 2.33, 21.75], [7.33, 2.32, 21.77], [1.99, 10.56, 22.31], [3.74, 7.05, 22.28], [1.95, 3.89, 22.45], [7.65, 7.08, 22.32], [0.07, 3.91, 22.71], [5.8, 7.1, 22.66], [4.02, 3.92, 22.74], [5.77, 0.36, 22.71], [0.41, 8.67, 23.22], [3.54, 8.65, 23.24], [5.81, 4.12, 23.31], [0.27, 5.83, 23.76], [3.66, 5.83, 23.77], [3.63, 0.22, 24.02], [0.23, 0.24, 24.04], [5.84, 9.44, 24.54], [3.55, 3.31, 24.64], [0.31, 3.33, 24.66], [5.82, 6.02, 25.09], [4.03, 9.36, 25.07], [5.74, 1.68, 25.1], [0.17, 9.36, 25.12], [7.61, 1.59, 25.38], [2.01, 9.36, 25.3], [3.69, 1.56, 25.41], [1.96, 5.15, 25.35], [7.52, 7.76, 26.13], [4.18, 7.77, 26.13], [1.89, 1.5, 25.85], [7.46, 10.73, 26.43], [4.17, 10.73, 26.44], [5.82, 0.1, 40.68], [3.89, 1.93, 40.66], [5.82, 1.93, 38.53], [3.89, 0.1, 37.85], [0.06, 1.93, 36.27], [5.81, 0.1, 35.52], [0.04, 0.1, 33.42], [5.82, 1.93, 33.4], [3.88, 1.95, 31.31], [5.82, 0.16, 30.52], [5.83, 1.97, 28.55], [0.03, 0.14, 28.4], [1.97, 0.1, 40.68], [0.05, 1.93, 40.66], [1.98, 1.93, 38.53], [0.04, 0.1, 37.85], [3.9, 1.93, 36.27], [1.97, 0.1, 35.52], [3.89, 0.1, 33.42], [1.98, 1.93, 33.4], [0.07, 1.95, 31.31], [1.97, 0.09, 30.58], [1.98, 1.94, 29.0], [3.91, 0.14, 28.43], [5.84, 3.77, 40.68], [3.92, 5.59, 40.66], [5.84, 5.6, 38.53], [3.91, 3.77, 37.85], [0.08, 5.6, 36.27], [5.83, 3.77, 35.52], [0.06, 3.77, 33.42], [5.85, 5.6, 33.4], [3.95, 5.61, 31.3], [5.83, 3.75, 30.41], [5.84, 5.6, 28.74], [0.07, 3.75, 28.44], [1.99, 3.77, 40.68], [0.07, 5.59, 40.66], [2.0, 5.6, 38.53], [0.06, 3.77, 37.85], [3.92, 5.6, 36.27], [1.99, 3.77, 35.52], [3.91, 3.77, 33.42], [2.0, 5.6, 33.4], [0.05, 5.61, 31.3], [1.99, 3.87, 30.45], [2.0, 5.6, 28.5], [3.9, 3.75, 28.44], [5.86, 7.44, 40.68], [3.94, 9.26, 40.66], [5.86, 9.27, 38.53], [3.93, 7.44, 37.85], [0.1, 9.27, 36.27], [5.86, 7.43, 35.52], [0.09, 7.44, 33.42], [5.87, 9.27, 33.4], [3.95, 9.25, 31.29], [5.85, 7.38, 30.46], [5.87, 9.27, 29.05], [0.09, 7.45, 28.18], [2.02, 7.44, 40.68], [0.09, 9.26, 40.66], [2.02, 9.27, 38.53], [0.09, 7.44, 37.85], [3.95, 9.27, 36.27], [2.01, 7.43, 35.52], [3.93, 7.44, 33.42], [2.03, 9.27, 33.4], [0.09, 9.25, 31.29], [2.01, 7.35, 30.41], [2.02, 9.25, 29.0], [3.93, 7.45, 28.19]], "largest_force_eV_per_A": 0.066}, "notes_on_the_results": {"warnings": ["The Fermi level has reached r²SCAN's own conduction band, whose carriers hold it back, so the barriers are less sure. The edges are read just behind the relaxed atoms."]}, "run_times": ["structure search with the learned potential PET-MAD and D3 (198 atoms): 354 s on 16 vCPUs (AMD EPYC).", "r²SCAN+rVV10 potentials and edges of a bulk crystal in our DFT code (36 atoms): 17 s on 16 vCPUs (AMD EPYC).", "HSE06 band edges of a bulk crystal in our DFT code (36 atoms): 12 s on 60 vCPUs (AMD EPYC).", "r²SCAN+rVV10 relaxation of a slab in our DFT code, 7 runs (72 to 198 atoms): 34 to 709 s each on 16 vCPUs (AMD EPYC, Intel Xeon).", "r²SCAN+rVV10 single point of a slab in our DFT code, 3 runs (198 atoms): 192 to 412 s each on 60 vCPUs (AMD EPYC, Intel Xeon).", "r²SCAN+rVV10 single point of a slab in our DFT code, 4 runs (72 to 126 atoms): 35 to 134 s each on 16 vCPUs (AMD EPYC, Intel Xeon)."]}